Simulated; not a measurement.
{"formula": "TaNb2", "space_group": "Cmmm", "property": "Bader charges", "method": {"name": "r²SCAN, with Bader's analysis of the density", "program": "our DFT code", "known_error": "In our tests on over 100 crystals, our DFT code's and VASP's mean charges of an element differed by 0.01 e in the median, and by about 0.3 e at most, in perchlorates, where our DFT code's match a calculation with all the electrons."}, "notes": ["A Bader charge is not an oxidation state: in a salt it's usually smaller, and in an alloy it also counts how the atoms share the space.", "Our own script averages the atoms' charges, and gives any maximum of the density on a bond between two like atoms of a non-metal or metalloid to those atoms.", "Electrons between the atoms, as in an electride, count as an atom's unless the density has a maximum there.", "The values leave out spin–orbit coupling."], "values": {"mean_charges_e": {"Ta": -0.12, "Nb": 0.06}, "mean_basin_volumes_Å3": {"Ta": 19.0, "Nb": 17.5}}, "structure": {"cell": {"a": 4.685, "b": 13.985, "c": 3.302}, "sites": [["Ta", "4i", 0, 0.3307, 0], ["Nb", "2a", 0, 0, 0], ["Nb", "2c", 0.5, 0, 0.5], ["Nb", "4j", 0, 0.1646, 0.5]], "relaxed_in": "r²SCAN", "starting_structure": "a guess, made by putting other elements into another crystal's structure, and relaxing or resizing it with learned potentials"}, "ground_state": {"method": "r²SCAN", "program": "our DFT code", "energy_above_hull_meV_per_atom": 5, "magnetic_order": "none"}, "run_times": {"this_property": ["Our DFT code, r²SCAN single point with Bader charges (6 atoms, 864 k-points): 29 s on 4 vCPUs (AMD EPYC)."]}}